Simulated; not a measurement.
{"formula": "Pt2Te4Cl", "space_group": "R-3m", "property": "Bader charges", "method": {"name": "r²SCAN+rVV10, with Bader's analysis of the density", "program": "our DFT code", "known_error": "In our tests on over 100 crystals, our DFT code's and VASP's mean charges of an element differed by 0.01 e in the median, and by about 0.3 e at most, in perchlorates, where our DFT code's match a calculation with all the electrons."}, "notes": ["Sites are numbered by element in the order of the structure's list, and are given only where an element's atoms differ by 0.05 e or more.", "A Bader charge is not an oxidation state: in a salt it's usually smaller, and in an alloy it also counts how the atoms share the space.", "Our own script averages the atoms' charges, and gives any maximum of the density on a bond between two like atoms of a non-metal or metalloid to those atoms.", "Electrons between the atoms, as in an electride, count as an atom's unless the density has a maximum there.", "The values leave out spin–orbit coupling."], "values": {"mean_charges_e": {"Pt": -0.5, "Te": 0.4, "Cl": -0.59}, "charges_of_unlike_sites_e": {"Te1": 0.22, "Te2": 0.58}, "mean_basin_volumes_Å3": {"Pt": 21.1, "Te": 26.1, "Cl": 27.5}}, "structure": {"cell": {"a": 4.024, "c": 37.258}, "sites": [["Pt", "6c", 0, 0, 0.4289], ["Te", "6c", 0, 0, 0.1313], ["Te", "6c", 0, 0, 0.2746], ["Cl", "3a", 0, 0, 0]], "relaxed_in": "r²SCAN+rVV10", "starting_structure": "a guess, made by putting other elements into another crystal's structure, and relaxing or resizing it with learned potentials"}, "ground_state": {"method": "r²SCAN+rVV10", "program": "our DFT code", "energy_above_hull_meV_per_atom": 0, "magnetic_order": "none"}, "run_times": {"this_property": ["Our DFT code, r²SCAN+rVV10 single point with Bader charges (7 atoms, 675 k-points): 35 s on 4 vCPUs (Intel Xeon)."]}}